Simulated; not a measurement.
{"formula": "Ti2Pt9Ge", "space_group": "P4/mmm", "property": "Bader charges", "method": {"name": "r²SCAN, with Bader's analysis of the density", "program": "our DFT code", "known_error": "In our tests on over 100 crystals, our DFT code's and VASP's mean charges of an element differed by 0.01 e in the median, and by about 0.3 e at most, in perchlorates, where our DFT code's match a calculation with all the electrons."}, "notes": ["Sites are numbered by element in the order of the structure's list, and are given only where an element's atoms differ by 0.05 e or more.", "A Bader charge is not an oxidation state: in a salt it's usually smaller, and in an alloy it also counts how the atoms share the space.", "Our own script averages the atoms' charges, and gives any maximum of the density on a bond between two like atoms of a non-metal or metalloid to those atoms.", "Electrons between the atoms, as in an electride, count as an atom's unless the density has a maximum there.", "The values leave out spin–orbit coupling."], "values": {"mean_charges_e": {"Ti": 1.71, "Pt": -0.46, "Ge": 0.73}, "charges_of_unlike_sites_e": {"Pt1": -0.34, "Pt2": -0.56, "Pt3": -0.52, "Pt4": -0.41}, "mean_basin_volumes_Å3": {"Ti": 8.7, "Pt": 16.8, "Ge": 12.5}}, "structure": {"cell": {"a": 3.92, "c": 11.813}, "sites": [["Ti", "2g", 0, 0, 0.3332], ["Pt", "1c", 0.5, 0.5, 0], ["Pt", "2e", 0, 0.5, 0.5], ["Pt", "2h", 0.5, 0.5, 0.3348], ["Pt", "4i", 0, 0.5, 0.1717], ["Ge", "1a", 0, 0, 0]], "relaxed_in": "r²SCAN", "starting_structure": "a guess, made by putting other elements into a known structure and scaling its cell"}, "ground_state": {"method": "r²SCAN", "program": "our DFT code", "energy_above_hull_meV_per_atom": 44, "magnetic_order": "none"}, "run_times": {"this_property": ["Our DFT code, r²SCAN single point with Bader charges (12 atoms, 486 k-points): 48 s on 4 vCPUs (Intel Xeon)."]}}